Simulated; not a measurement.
{"material": "amorphous Ge₃₂Si₂₀Sb₅Te₃₁S₁₂", "family": "chalcogenide glasses", "design": {"Ge": 32, "As": 0, "Sb": 5, "Si": 20, "Ga": 0, "chalcogens": {"Te": 72, "S": 28}}, "nominal_atomic_percent": {"Ge": 32, "Si": 20, "Sb": 5, "Te": 30.96, "S": 12.04}, "method": "One small cell of this glass, which a learned potential quenched from the melt. r²SCAN-D3 in the DFT code relaxed the atoms without spin, in a cell whose volume the potential had set, and HSE06 was run on the result. A gap lies between a cell's highest filled and lowest empty levels at Γ. The gap without tail states leaves about four orbitals per hundred atoms out of each band. The formation energy is from the elements' crystals, with no correction. The quench is many orders of magnitude faster than any real melt's, and the glass has no hydrogen or pores, so a deposited film may be denser or lighter. This composition may crystallise or unmix when it is really melted. In tests r²SCAN-D3 lowered the potential's resting cells by 20 to 75 meV/atom, so the potential's structures are approximate.", "check_against_measurements": "None of these values has been checked against measurements.", "atoms_in_the_cell": {"Ge": 26, "S": 10, "Sb": 4, "Si": 16, "Te": 25}, "shows_crystalline_order": false, "formation_energy_ev_per_atom": 0.006, "r2scan_gap_ev": 0.429, "r2scan_gap_without_tail_states_ev": 1.234, "hse06_gap_ev": 0.694, "hse06_gap_without_tail_states_ev": 1.578, "relaxation": {"converged": true, "steps": 19, "energy_change_ev": -2.486, "largest_force_left_ev_per_angstrom": 0.043}, "structure_from_the_learned_potential": {"cubic_cell_side_angstrom": 13.384, "positions_angstrom": {"Ge": [[3.212, 3.436, 7.099], [11.011, 6.301, 8.451], [10.564, 11.02, 5.281], [2.21, 12.962, 8.16], [6.652, 3.107, 8.967], [10.247, 7.288, 2.334], [5.413, 7.229, 11.259], [4.878, 6.792, 7.678], [3.189, 10.574, 11.706], [11.965, 2.034, 10.005], [5.453, 4.445, 7.232], [3.979, 1.244, 4.738], [10.969, 8.783, 8.041], [3.733, 8.453, 6.091], [1.54, 4.598, 8.455], [8.919, 4.666, 8.959], [1.809, 0.597, 10.375], [6.688, 1.598, 2.097], [2.031, 13.139, 1.073], [11.826, 11.162, 1.497], [1.194, 6.111, 2.151], [8.512, 8.84, 1.36], [13.013, 0.007, 11.435], [10.646, 11.111, 9.319], [5.368, 5.414, 1.651], [10.897, 7.153, 4.702]], "S": [[10.371, 7.713, 11.721], [13.341, 6.344, 11.575], [12.35, 12.092, 8.113], [5.005, 3.228, 10.58], [1.73, 10.728, 0.927], [8.999, 6.464, 5.771], [13.351, 9.729, 11.365], [13.29, 0.415, 0.25], [10.495, 11.193, 12.965], [9.884, 5.106, 1.754]], "Sb": [[2.852, 6.772, 9.465], [1.077, 3.176, 10.671], [12.384, 9.1, 5.78], [3.838, 10.956, 8.997]], "Si": [[11.909, 2.862, 7.639], [3.12, 9.884, 2.298], [12.777, 5.023, 7.374], [5.971, 3.281, 12.453], [4.683, 8.666, 1.113], [11.236, 13.019, 6.531], [9.636, 3.125, 7.214], [11.873, 11.28, 11.389], [8.878, 4.371, 5.333], [9.351, 0.822, 7.361], [6.007, 0.879, 8.059], [11.373, 6.033, 10.774], [3.806, 1.116, 7.248], [12.377, 8.097, 12.35], [10.258, 3.948, 3.486], [4.047, 11.544, 3.619]], "Te": [[6.422, 8.094, 2.879], [5.133, 10.673, 5.728], [2.15, 8.13, 3.873], [6.428, 4.029, 4.808], [6.849, 7.809, 9.015], [7.34, 0.161, 6.021], [9.832, 1.573, 3.064], [12.65, 8.196, 1.469], [8.816, 9.905, 6.913], [4.314, 2.876, 0.963], [9.373, 0.321, 9.857], [7.651, 1.508, 12.95], [6.317, 12.397, 9.719], [1.987, 12.885, 4.227], [2.597, 3.527, 4.571], [1.758, 8.893, 7.898], [5.751, 9.733, 12.452], [9.441, 11.021, 2.876], [12.52, 5.003, 4.65], [10.244, 3.779, 11.248], [3.658, 13.245, 12.111], [3.299, 6.693, 0.264], [5.699, 12.372, 1.925], [7.069, 5.582, 12.803], [12.865, 1.396, 5.773]]}}, "structure_relaxed_by_dft": {"cubic_cell_side_angstrom": 13.384, "positions_angstrom": {"Ge": [[3.333, 3.617, 7.048], [10.778, 6.383, 8.532], [10.464, 11.048, 5.24], [1.821, 13.222, 7.463], [6.635, 2.8, 8.989], [10.22, 7.419, 2.531], [5.504, 6.956, 11.178], [5.005, 6.81, 7.828], [3.0, 10.472, 11.748], [12.376, 2.283, 10.163], [5.617, 4.467, 7.323], [4.037, 1.41, 4.334], [10.699, 8.945, 8.064], [3.899, 8.399, 6.049], [1.636, 4.714, 8.466], [8.626, 4.435, 9.249], [1.932, 0.637, 9.991], [6.319, 1.408, 2.111], [2.071, 13.188, 0.956], [11.834, 11.47, 1.542], [1.822, 5.724, 2.643], [8.545, 8.968, 1.456], [13.206, 0.088, 11.248], [10.74, 11.152, 9.336], [5.871, 5.187, 1.689], [10.863, 7.268, 4.889]], "S": [[10.256, 7.638, 11.925], [13.246, 6.332, 11.898], [12.32, 12.134, 8.044], [4.933, 3.067, 10.549], [1.674, 10.665, 0.998], [8.913, 6.518, 5.799], [13.247, 9.669, 11.396], [0.027, 0.537, 0.071], [10.536, 11.351, 12.979], [10.134, 5.212, 1.918]], "Sb": [[2.851, 6.904, 9.492], [1.438, 3.281, 10.698], [12.319, 9.26, 5.914], [3.238, 11.421, 9.072]], "Si": [[11.879, 2.909, 7.838], [3.094, 9.824, 2.304], [12.712, 5.096, 7.595], [6.017, 3.028, 12.379], [4.748, 8.563, 1.246], [11.204, 13.067, 6.447], [9.59, 3.101, 7.414], [11.915, 11.402, 11.39], [8.966, 4.374, 5.475], [9.266, 0.777, 7.237], [5.826, 0.775, 7.779], [11.354, 6.067, 10.85], [3.711, 1.233, 6.805], [12.251, 8.127, 12.506], [10.278, 3.89, 3.606], [3.976, 11.471, 3.648]], "Te": [[6.529, 7.879, 2.901], [5.236, 10.611, 5.64], [2.097, 8.085, 3.982], [6.498, 4.089, 4.906], [6.853, 8.075, 9.1], [7.312, 0.267, 5.747], [10.331, 1.634, 2.856], [12.497, 8.492, 1.618], [8.611, 9.887, 6.683], [4.27, 2.742, 0.823], [9.071, 13.22, 9.595], [7.659, 1.289, 12.969], [5.985, 12.039, 9.181], [1.978, 12.916, 4.162], [2.576, 3.761, 4.511], [1.937, 8.984, 7.791], [5.68, 9.416, 12.417], [9.37, 11.271, 2.868], [12.495, 5.18, 4.944], [10.392, 3.689, 11.333], [3.543, 13.122, 12.001], [3.61, 6.357, 0.612], [5.517, 12.198, 1.797], [7.267, 5.303, 12.671], [12.877, 1.553, 5.904]]}}, "run_times": ["a learned potential's quench at 0.5 K/ps in LAMMPS, 4 melts to a run, 4 runs (400 atoms): 4,825 to 5,017 s each on 4 vCPUs (Intel Xeon).", "a learned potential's quench of 6 small cells in LAMMPS (81 atoms): 251 s on 4 vCPUs (AMD EPYC).", "r²SCAN-D3 relaxation, 6 runs (78 to 81 atoms): 132 to 422 s each on 16 vCPUs (AMD EPYC, Intel Xeon).", "r²SCAN-D3 single point, 6 runs (78 to 81 atoms): 6 to 15 s each on 16 vCPUs (AMD EPYC, Intel Xeon).", "HSE06 single point, 6 runs (78 to 81 atoms): 20 to 51 s each on 16 vCPUs (AMD EPYC, Intel Xeon)."]}